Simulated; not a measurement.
{"formula": "Pd8Au2In", "space_group": "C2/m", "property": "Bader charges", "method": {"name": "r²SCAN, with Bader's analysis of the density", "program": "our DFT code", "known_error": "In our tests on over 100 crystals, our DFT code's and VASP's mean charges of an element differed by 0.01 e in the median, and by about 0.3 e at most, in perchlorates, where our DFT code's match a calculation with all the electrons."}, "notes": ["Sites are numbered by element in the order of the structure's list, and are given only where an element's atoms differ by 0.05 e or more.", "A Bader charge is not an oxidation state: in a salt it's usually smaller, and in an alloy it also counts how the atoms share the space.", "Our own script averages the atoms' charges, and gives any maximum of the density on a bond between two like atoms of a non-metal or metalloid to those atoms.", "Electrons between the atoms, as in an electride, count as an atom's unless the density has a maximum there.", "The values leave out spin–orbit coupling."], "values": {"mean_charges_e": {"Pd": -0.08, "Au": -0.14, "In": 0.89}, "charges_of_unlike_sites_e": {"Pd1": -0.04, "Pd2": -0.04, "Pd3": -0.1, "Pd4": -0.12}, "mean_basin_volumes_Å3": {"Pd": 15.5, "Au": 17.3, "In": 14.2}}, "structure": {"cell": {"a": 14.271, "b": 3.979, "c": 6.352, "beta": 106.26}, "sites": [["Pd", "4i", 0.089, 0, 0.453], ["Pd", "4i", 0.1811, 0, 0.9087], ["Pd", "4i", 0.3648, 0, 0.8211], ["Pd", "4i", 0.4547, 0, 0.2741], ["Au", "4i", 0.2737, 0, 0.3613], ["In", "2a", 0, 0, 0]], "relaxed_in": "r²SCAN", "starting_structure": "a guess, made by putting other elements into another crystal's structure, and relaxing or resizing it with learned potentials"}, "ground_state": {"method": "r²SCAN", "program": "our DFT code", "energy_above_hull_meV_per_atom": 0, "magnetic_order": "none"}, "run_times": {"this_property": ["Our DFT code, r²SCAN single point with Bader charges (11 atoms, 560 k-points): 21 s on 16 vCPUs (AMD EPYC)."]}}